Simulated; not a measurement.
{"formula": "La3Pt4Ga4", "space_group": "Immm", "property": "plasma frequency and Fermi velocity", "method": {"name": "r²SCAN", "program": "The DFT code and BoltzTraP2 26.3.1", "known_error": "In our tests on 28 metals, its plasma frequencies missed the measured ones by 13% in the median and were mostly too high, most of all in the magnets Fe and FeSn, at 1.7 and 2.6 times the measured."}, "notes": ["BoltzTraP2 interpolated the bands from 1104 irreducible k-points. The sums over the Fermi surface are at 300 K, without spin–orbit coupling. The plasma frequency is Drude's, unscreened. All electrons are taken to have one mean free path λ, which isn't calculated. Correlations that make electrons heavier are left out."], "structure": {"cell": {"a": 4.233, "b": 7.364, "c": 14.448}, "sites": [["La", "2a", 0, 0, 0], ["La", "4j", 0.5, 0, 0.3752], ["Pt", "4h", 0, 0.2082, 0.5], ["Pt", "4i", 0, 0, 0.2157], ["Ga", "8l", 0, 0.3065, 0.3251]], "relaxed_in": "r²SCAN", "starting_structure": "a guess, made by putting other elements into another crystal's structure, and relaxing or resizing it with learned potentials"}, "values": {"plasma_frequency_eV": 3.61, "rms_fermi_velocity_1e5_m_per_s": 4.68, "resistivity_times_mean_free_path_1e-16_ohm_m2": 18.9, "lowest_plasma_frequency_eV": 3.16, "highest_plasma_frequency_eV": 4.1, "resistivity_times_mean_free_path_along_best_axis_1e-16_ohm_m2": 14.8, "resistivity_times_mean_free_path_along_worst_axis_1e-16_ohm_m2": 25.1}, "ground_state": {"method": "r²SCAN", "program": "dft", "energy_above_hull_meV_per_atom": 0, "magnetic_order": "none"}, "notes_on_the_results": {"notes": ["The plasma frequency is 4.10 eV along a, 3.51 along c and 3.16 along b, with a root mean square of 3.61. On their own k-mesh, these sums have 0.47 states per eV and atom at the Fermi level.", "The resistivity times λ is 14.8 × 10⁻¹⁶ Ω m² along a, 19.4 along c and 25.1 along b, with a harmonic mean of 18.9."]}, "run_times": {"this_property": ["r²SCAN single point with band energies, 7 runs (11 atoms, 192 k-points): from 12 s (bands at 77 k-points) to 42 s (bands at 1,104 k-points) on 16 vCPUs (AMD EPYC), summing to 3.0 min.", "BoltzTraP2, band interpolation and Boltzmann transport, 4 runs (11 atoms, 7 bands): from 5 s (77 irreducible k-points) to 13 s (1,104 irreducible k-points) on 4 vCPUs (AMD EPYC), summing to 30 s.", "Together these used 50 vCPU-minutes."]}}